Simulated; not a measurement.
{"formula": "Mg8In3", "space_group": "P-1", "property": "Bader charges", "method": {"name": "r²SCAN, with Bader's analysis of the density", "program": "our DFT code", "known_error": "In our tests on over 100 crystals, our DFT code's and VASP's mean charges of an element differed by 0.01 e in the median, and by about 0.3 e at most, in perchlorates, where our DFT code's match a calculation with all the electrons."}, "notes": ["Sites are numbered by element in the order of the structure's list, and are given only where an element's atoms differ by 0.05 e or more.", "A Bader charge is not an oxidation state: in a salt it's usually smaller, and in an alloy it also counts how the atoms share the space.", "Our own script averages the atoms' charges, and gives any maximum of the density on a bond between two like atoms of a non-metal or metalloid to those atoms.", "Electrons between the atoms, as in an electride, count as an atom's unless the density has a maximum there."], "values": {"mean_charges_e": {"Mg": 1.31, "In": -3.48}, "charges_of_unlike_sites_e": {"Mg1": 1.35, "Mg2": 1.37, "Mg3": 1.18, "Mg4": 1.38, "Mg5": 1.33, "Mg6": 1.21, "Mg7": 1.37, "Mg8": 1.26, "In1": -3.31, "In2": -3.58, "In3": -3.54, "In4": -3.46}, "mean_basin_volumes_Å3": {"Mg": 9.7, "In": 57.4}}, "structure": {"cell": {"a": 8.352, "b": 8.472, "c": 8.589, "alpha": 69.65, "beta": 77.09, "gamma": 61.59}, "sites": [["Mg", "2i", 0.0073, 0.1015, 0.6378], ["Mg", "2i", 0.0382, 0.6211, 0.1123], ["Mg", "2i", 0.1031, 0.6668, 0.711], ["Mg", "2i", 0.3116, 0.9838, 0.1194], ["Mg", "2i", 0.3153, 0.2185, 0.3369], ["Mg", "2i", 0.3232, 0.1626, 0.7144], ["Mg", "2i", 0.3514, 0.7195, 0.891], ["Mg", "2i", 0.3849, 0.5576, 0.3354], ["In", "1a", 0, 0, 0], ["In", "1g", 0, 0.5, 0.5], ["In", "2i", 0.3463, 0.8366, 0.5033], ["In", "2i", 0.337, 0.3417, 0.9582]], "relaxed_in": "r²SCAN", "starting_structure": "a guess, made by putting other elements into another crystal's structure, and relaxing or resizing it with learned potentials"}, "ground_state": {"method": "r²SCAN", "program": "our DFT code", "energy_above_hull_meV_per_atom": 15, "magnetic_order": "none"}, "run_times": {"this_property": ["Our DFT code, r²SCAN single point with Bader charges (22 atoms, 210 k-points): 60 s on 16 vCPUs (Intel Xeon)."]}}